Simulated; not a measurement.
{"reaction": "TaI5 + Si2Cl6 → Ta(SiCl3)I4 + SiCl3I", "what": "Silylation in the gas: I on Ta changes places with SiCl3 on the Si of Si2Cl6.", "about": "One reaction of two uncharged molecules in the gas. The first is a precursor for atomic layer or chemical vapour deposition, a fragment of one or the product of its earlier exchanges, and the other a co-reactant, etchant, by-product or radical that it may meet. Such reactions run where doses overlap, and are only analogues of those on a surface. The reaction was listed by rule, so the same pair may react faster in another way, and its molecules may never have been made. Each is taken as a monomer, though some, such as BH3 and many of Al's, dimerise. Formulas show which atoms are joined, and no multiple bonds.", "method": {"program": "PySCF 2.15.1, in Gaussian basis sets with density fitting. Elements beyond Kr have scalar-relativistic core potentials, and lighter ones no relativity.", "search": "The learned potential OrbMol-v2 searched each molecule's shapes, conformers and spins. It sought the path from random guesses with the bonds half made, and by drawing the free molecules together, and followed each saddle down on both sides. Isomers of one complex are taken to interconvert freely.", "structures": "The lowest few forms of each molecule and the lowest path's saddles were relaxed in ωB97X-D3(BJ), in def2-TZVP with def2-SVP on C and H. So were that path's intermediates, and the reactants' complex and the deepest one where the potential binds them by over 34 kJ/mol, in one whole spin. That functional also gave the harmonic vibrations (by finite differences), the dipoles, the Mayer bond orders and the Hirshfeld charges, whose free atoms are spherical, spin-restricted Hartree–Fock ones.", "energies": "Single points on those structures in def2-TZVPD, with no counterpoise correction. ωB97M-V is the main method, and each molecule has the spin that is lowest in it. Open shells are unrestricted, and so is a singlet saddle, pair's complex or molecule with a partly filled d shell, where ωB97X-D3(BJ) finds that lower. Those states were tested for stability only in that functional, from which the others start. The d⁰ molecules of Cr, Ru and Os were tested too, unless a doubt says otherwise, but are taken as open shells only where all four functionals prefer that by 8 kJ/mol or more, since exact exchange favours it. Other singlet molecules are restricted and untested. r²SCAN has no exact exchange, and usually puts barriers too low. Spin–orbit coupling is left out, but for the levels of free O, OH and halogen atoms, which are from separate first-order PBE0 runs in our DFT code.", "thermal_terms": "Ideal gases at 1 bar, of rigid rotors with unscaled harmonic vibrations, each in one conformer. The entropy of modes under about 100 cm⁻¹ is damped by Grimme's formula. All the methods share these terms.", "rates": "Transition-state theory from the free reactants over each saddle, with Eckart's tunnelling. That is in series with their meeting, as hard spheres 5 Å across, and with the products' parting, by detailed balance with such a meeting (or for a single product, with its falling apart at kT/h). They're forward rates, in the limit of high pressure, with any complex in a steady state. An error of 10 kJ/mol changes one eightfold at 300 °C. The shared entropies' error can be tenfold too, and isn't in the spread."}, "known_errors": ["Against measurements on small molecules, ωB97M-V missed three of our five marks. Its reaction enthalpies are off by 7 kJ/mol on average (8%) in 27 cases with no transition metal, which passed, and by 20 (24%) in 14 with one, which missed. Its 16 rates of abstraction are off threefold on average, which passed. Its 12 other rates are off twentyfold, and their changes between like cases by 106%, which missed. The worst are its only two of transition metals: Ti(NMe2)4 with NH3 is ten million times too slow, for no known reason, and Fe(CO)4 with H2, which changes spin, 20,000 times too fast. Its 20 activation energies are off by 7 kJ/mol (42%), which missed. In that order CCSD(T), which lacks that Ti case, is off by 6%, 16%, elevenfold, eightfold and 21%. Four more cases have no calculated rate. Nearly all the rates are of silanes and germanes, and none is of Mo, W, Ru, Rh or Ir, nor of an exchange between centres, a silylation, an addition to an oxo or a transfer of O.", "In 47 random cases with a rate, most of them small, a separate search from other random starts gave one over ten times higher in 1 (2%), by 300,000 times, and over ten times lower in 2.", "DFT refines only the potential's lowest saddle for a stage, unless that fails. "], "molecules": {"TaI5": {"spin": "singlet", "reacting_bonds": ["Ta–I 2.61 Å, order 1.26"], "charges_e": ["Ta +0.34"], "dipole_D": 0.01, "symmetry_number": 6}, "Si2Cl6": {"spin": "singlet", "reacting_bonds": ["Si–Si 2.31 Å, order 0.90"], "charges_e": ["Si +0.24"], "dipole_D": 0.0, "symmetry_number": 6}, "Ta(SiCl3)I4": {"spin": "singlet", "reacting_bonds": ["Ta–Si 2.57 Å, order 0.86"], "charges_e": ["Ta +0.27"], "dipole_D": 1.39, "symmetry_number": 1}, "SiCl3I": {"spin": "singlet", "reacting_bonds": ["Si–I 2.39 Å, order 1.24"], "charges_e": ["Si +0.29"], "dipole_D": 0.48, "symmetry_number": 3}}, "reaction_enthalpy_at_298_K_kJ_mol": {"ωB97M-V": 19.7, "PW6B95-D3(BJ)": 22.0, "PBE0-D3(BJ)": 30.1, "r²SCAN-D4": 38.9, "range": "19.2 kJ/mol, 69% of their mean size", "signs": "agree"}, "of_which_zero_point_kJ_mol": 0.2, "reaction_entropy_at_298_K_J_mol_K": 5.0, "ωB97M-V_reaction_free_energy_at_1_bar_kJ_mol": {"100 °C": 17.5, "200 °C": 16.4, "300 °C": 15.2, "400 °C": 13.9}, "paths": [{"whole_spin": "singlet", "tries": 192, "path": "The lowest found. A lower one may exist.", "stages": [{"saddle_between": "the reactants' complex and the products' complex, by descents in DFT", "imaginary_mode_cm-1": "149i", "enthalpy_over_the_free_reactants_at_298_K_kJ_mol": {"ωB97M-V": 176.4, "PW6B95-D3(BJ)": 147.5, "PBE0-D3(BJ)": 163.7, "r²SCAN-D4": 191.3, "range": "43.8 kJ/mol, 26% of their mean size", "signs": "agree"}, "of_which_zero_point_kJ_mol": 0.5, "entropy_at_298_K_J_mol_K": -203.0, "parting": ["Ta–I 2.93 Å, order 0.56", "Si–Si 2.78 Å, order 0.47"], "forming": ["Ta–Si 3.35 Å, order 0.17", "Si–I 2.47 Å, order 0.98"], "other_bonds_between_the_two": ["Ta–Cl 2.57 Å, order 0.53"], "charge_on_the_first_reactants_atoms_e": 0.24, "structure_Å": "Ta 0.00 0.00 0.00; I -0.47 -0.93 2.40; I -2.16 1.43 -0.39; I 1.48 1.87 1.12; I 1.94 -1.60 -0.73; I 0.99 1.55 -2.28; Cl -0.06 -0.65 -5.47; Si -0.45 0.87 -4.17; Cl 0.28 2.44 -5.34; Cl -2.40 1.43 -3.99; Si -1.17 -1.44 -2.79; Cl -0.12 -3.15 -3.27; Cl -1.53 -1.96 -0.65; Cl -3.07 -1.84 -3.46"}]}], "rates": {"°C": [100, 200, 300, 400], "log10_rate_constant_cm3_per_molecule_and_s": {"ωB97M-V": [-41.8, -36.4, -32.9, -30.4], "PW6B95-D3(BJ)": [-37.7, -33.2, -30.3, -28.2], "PBE0-D3(BJ)": [-40.0, -35.0, -31.7, -29.4], "r²SCAN-D4": [-43.9, -38.1, -34.2, -31.5], "range": [6.2, 4.9, 3.9, 3.3]}, "ωB97M-V_log10_chance_per_collision": [-32.0, -26.7, -23.2, -20.7], "ωB97M-V_limited_at_300_°C_by": "a saddle", "ωB97M-V_tunnelling_factor_at_the_highest_saddle": [1.0, 1.0, 1.0, 1.0]}, "notes_on_the_results": {"doubts": ["In the product an atom bridges the metal and a Si (Si–Cl 2.11 Å, order 0.99), which its formula doesn't show."]}, "run_times": ["search over shapes, conformers and spins, with the learned potential OrbMol-v2, 4 runs (5 to 9 atoms): 12 to 23 s each on 4 vCPUs (AMD EPYC, Intel Xeon).", "ωB97X-D3(BJ) relaxations and vibrations, and single points in four functionals, in PySCF, 3 runs (5 to 8 atoms): 157 to 1,069 s each on 8 vCPUs (AMD EPYC).", "ωB97X-D3(BJ) relaxations and vibrations, and single points in four functionals, in PySCF (9 atoms): 3,354 s on 16 vCPUs (AMD EPYC).", "search for a reaction's path, with the learned potential OrbMol-v2, 2 runs (14 atoms): 256 to 484 s each on 16 vCPUs (AMD EPYC).", "ωB97X-D3(BJ) saddle search and vibrations, and single points in four functionals, in PySCF (14 atoms): 20,815 s on 32 vCPUs (AMD EPYC)."]}